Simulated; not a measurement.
{"material": "Pmn2₁ Cu₂MgSiSe₄(010) on P6₃mc ZnS(10-10) [4H polytype]", "family": "junctions of semiconductors and insulators", "design": {"substrate": "ZnS P6_3mc", "film": "Cu2MgSiSe4", "fit": 1}, "method": "One abrupt interface between two stoichiometric slabs in vacuum, at 0 K, with the film strained to the substrate. Indices are on the axes of each space group's standard setting. Each crystal was relaxed beforehand in r²SCAN+rVV10 in VASP. The learned potential PET-MAD ranked its faces and endings, and with D3 chose the arrangement, and but for magnetic metals and some other magnets set the film's thinning and inner displacements and each slab's far face, which DFT holds as they are. r²SCAN+rVV10 in our DFT code (PAW, 480 eV, dipole correction) relaxed up to 6 Å on each side of the interface, and the same atoms of each slab alone, for up to three pairs of endings. The values are those of the pair with the highest work of separation less the cost of its two cuts, which is the potential's less what the bare slabs gain in DFT. Band edges are those of the unstrained bulk crystals in HSE06, plus any spin–orbit shift from r²SCAN in VASP, lined up by the atoms' potentials in each slab's middle, and followed to the interface along any field there.", "check_against_measurements": {"summary": "The valence offsets were compared with published measurements on 103 pairs, whatever face was measured, and the conduction offsets on 40, many of them derived from measured gaps. They were 0.91 and 0.93 eV off (root mean square). Half of the valence offsets were within 0.38 eV, but 19 missed by over 1 eV, and the worst by 3.9 eV. Sorted afterwards, those with a face that is said to be made neutral by a partly filled plane, or with a warning of a field, did no better than predicting no change, and those with a gap of over 6 eV were about 1.2 eV off. The work and the dipole are unchecked. About a fifth of the library was added after this comparison: most of its magnets, ordered alloys and semimetals, every crystal of over 24 atoms, and those with Pr, Nd or a noble gas.", "properties": {"valence offset": {"bar": "missed, with a mean error in a change of 0.92 eV, against a bar of 0.35 and 1.76 for predicting no change", "least_change_taken_as_resolved": "0.95 eV"}, "conduction offset": {"bar": "missed, with a mean error in a change of 0.70 eV, against a bar of 0.35 and 1.42 for predicting no change", "least_change_taken_as_resolved": "0.95 eV"}}}, "warnings": ["Nothing tests how far the two crystals would react in time, or whether this interface could be grown. Other faces, endings or oxygen contents can give very different values."], "substrate": {"formula": "ZnS", "space_group": "P6_3mc", "lattice_lengths_A": [3.796, 3.796, 12.425], "face": "(10-10)", "cells_in_the_ending": 1, "outer_planes_before_relaxing": "ZnS, Zn₂S₂ at 1.1 Å, ZnS at 2.2 Å", "on_the_relaxed_bare_face": "each element's outermost atom lies at a depth of 0.0 Å for S and 0.7 Å for Zn", "hse06_gap_eV": 3.44, "r2scan_rvv10_gap_without_spin_orbit_coupling_eV": 2.73, "spin_orbit_coupling_included": true, "bare_ionisation_energy_eV": 6.83, "bare_electron_affinity_eV": 3.39}, "film": {"formula": "Cu2MgSiSe4", "space_group": "Pmn2_1", "lattice_lengths_A": [7.916, 6.763, 6.495], "face": "(010)", "cells_in_the_ending": 1, "outer_planes_before_relaxing": "Cu₂Se₂, MgSiSe at 1.1 Å, Se at 1.3 Å", "on_the_relaxed_bare_face": "each element's outermost atom lies at a depth of 0.0 Å for Se, 1.0 Å for Cu, 1.2 Å for Si and 1.6 Å for Mg", "note": "The lattice lengths are the unstrained crystal's, and the bare levels the strained film's.", "hse06_gap_eV": 2.12, "r2scan_rvv10_gap_without_spin_orbit_coupling_eV": 1.35, "spin_orbit_coupling_included": true, "bare_ionisation_energy_eV": 5.62, "bare_electron_affinity_eV": 3.5}, "fit": "2 cells of Cu₂MgSiSe₄(010) on 2 of ZnS(10-10), with [100] along [1-210], in 94.3 Å² and 224 atoms; the film is strained by −4.1% and −4.3% in the plane and +4.4% along its normal", "values": {"valence_offset_eV": 0.97, "conduction_offset_eV": -0.35, "work_of_separation_J_per_m2": 0.51, "shortest_distance_across_A": 2.27, "interface_dipole_eV": -0.24, "alignment": "straddling (type I), with the lower conduction edge in Cu₂MgSiSe₄ and the higher valence edge in Cu₂MgSiSe₄"}, "standard_errors": {}, "definitions": {"valence_offset_eV": "The film's valence edge less the substrate's.", "conduction_offset_eV": "The film's conduction edge less the substrate's.", "work_of_separation_J_per_m2": "The energy to part the interface into two relaxed slabs, with the film still strained.", "shortest_distance_across_A": "The shortest distance between an atom of the substrate and one of the film.", "interface_dipole_eV": "How far joining raises the film's levels against the substrate's, from where a common vacuum level puts them."}, "search": ["the learned potential PET-MAD, with D3's dispersion, relaxed 32 placings, and has a work of separation of 0.53 J/m² for this one", "ZnS ends, before relaxing and in one cell of its face, in ZnS, Zn₂S₂ at 1.1 Å, ZnS at 2.2 Å", "Cu₂MgSiSe₄ ends, before relaxing and in one cell of its face, in Cu₂Se₂, MgSiSe at 1.1 Å, Se at 1.3 Å", "this ZnS is the 4H polytype, with four planes of anions to a repeat"], "other_endings": [], "bonding": "shortest distance across 2.27 Å (Cu–S, the film's atom first); contacts within 1.17 times their covalent radii and 0.7 Å of both atoms' shortest: Cu–S 2.1 per nm² at 2.27 Å, Se–Zn 2.1 per nm² at 2.53 Å", "structure": {"cell_A": [[7.592, 0.0, 0.0], [0.0, 12.425, 0.0], [0.0, 0.0, 60.48]], "symbols": "Zn S Zn Zn S S Zn S Zn S Zn Zn S S Zn S Zn S Zn Zn S S Zn S Zn S Zn Zn S S Zn S Zn S Zn Zn S S Zn S Zn S Zn Zn S S Zn S Zn S Zn Zn S S Zn S Zn S Zn Zn S S Zn S Zn S Zn Zn S S Zn S Zn S Zn Zn S S Zn S Zn S Zn Zn S S Zn S Zn S Zn Zn S S Zn S Se Se Cu Cu Se Si Mg Se Se Mg Si Se Cu Cu Se Se Se Se Cu Cu Se Si Mg Se Se Mg Si Se Cu Cu Se Se Se Se Cu Cu Se Si Mg Se Se Mg Si Se Cu Cu Se Se Se Se Cu Cu Se Si Mg Se Se Mg Si Se Cu Cu Se Se Se Se Cu Cu Se Si Mg Se Se Mg Si Se Cu Cu Se Se Se Se Cu Cu Se Si Mg Se Se Mg Si Se Cu Cu Se Se Se Se Cu Cu Se Si Mg Se Se Mg Si Se Cu Cu Se Se Se Se Cu Cu Se Si Mg Se Se Mg Si Se Cu Cu Se Se", "substrate_atoms": 96, "positions_from_the_learned_potential_A": [[7.59, 2.66, 7.32], [7.59, 0.62, 6.64], [1.89, 12.23, 7.7], [1.89, 6.01, 8.45], [1.9, 9.95, 7.77], [1.9, 3.84, 7.87], [3.79, 9.54, 8.92], [3.79, 7.03, 9.02], [1.9, 2.98, 10.15], [1.9, 0.69, 10.02], [7.59, 12.41, 11.17], [0.0, 6.2, 11.23], [7.59, 10.08, 11.19], [7.59, 3.87, 11.16], [1.9, 9.32, 12.28], [1.9, 6.99, 12.28], [0.0, 3.11, 13.37], [0.0, 0.78, 13.37], [1.9, 12.42, 14.47], [1.9, 6.21, 14.47], [1.9, 10.1, 14.47], [1.9, 3.89, 14.47], [3.8, 9.32, 15.56], [3.8, 6.99, 15.56], [1.9, 3.11, 16.66], [1.9, 0.78, 16.66], [0.0, 12.42, 17.75], [0.0, 6.21, 17.75], [0.0, 10.1, 17.75], [0.0, 3.89, 17.75], [1.9, 9.32, 18.85], [1.9, 6.99, 18.85], [0.0, 3.11, 19.95], [0.0, 0.78, 19.95], [1.9, 12.41, 21.0], [1.89, 6.19, 21.04], [1.9, 10.08, 21.06], [1.9, 3.87, 21.02], [3.8, 9.23, 22.1], [3.8, 6.93, 22.16], [1.91, 3.32, 23.29], [1.9, 0.83, 23.21], [0.0, 12.24, 23.83], [0.0, 6.05, 24.43], [0.01, 10.05, 24.3], [0.0, 3.78, 24.4], [1.89, 9.12, 25.28], [1.93, 6.89, 25.49], [3.8, 2.66, 7.32], [3.79, 0.62, 6.64], [5.69, 12.23, 7.7], [5.69, 6.01, 8.45], [5.69, 9.95, 7.77], [5.69, 3.84, 7.87], [7.59, 9.54, 8.92], [7.59, 7.03, 9.02], [5.69, 2.98, 10.15], [5.69, 0.69, 10.02], [3.79, 12.41, 11.17], [3.8, 6.2, 11.23], [3.8, 10.08, 11.19], [3.8, 3.87, 11.16], [5.69, 9.32, 12.28], [5.69, 6.99, 12.28], [3.8, 3.11, 13.37], [3.8, 0.78, 13.37], [5.69, 12.42, 14.47], [5.69, 6.21, 14.47], [5.69, 10.1, 14.47], [5.69, 3.89, 14.47], [7.59, 9.32, 15.56], [7.59, 6.99, 15.56], [5.69, 3.11, 16.66], [5.69, 0.78, 16.66], [3.8, 12.42, 17.75], [3.8, 6.21, 17.75], [3.8, 10.1, 17.75], [3.8, 3.89, 17.75], [5.69, 9.32, 18.85], [5.69, 6.99, 18.85], [3.8, 3.11, 19.95], [3.8, 0.78, 19.95], [5.7, 12.41, 21.0], [5.7, 6.19, 21.04], [5.69, 10.08, 21.06], [5.69, 3.87, 21.02], [0.0, 9.22, 22.08], [0.0, 6.92, 22.19], [5.69, 3.32, 23.29], [5.7, 0.83, 23.21], [3.8, 12.22, 23.79], [3.8, 6.06, 24.37], [3.81, 10.05, 24.36], [3.8, 3.79, 24.44], [5.73, 9.12, 25.29], [5.67, 6.89, 25.49], [5.63, 0.62, 53.83], [2.06, 0.62, 53.84], [5.84, 2.69, 52.86], [1.83, 2.69, 52.86], [3.84, 3.91, 52.67], [3.84, 12.41, 52.58], [0.05, 0.26, 52.32], [0.04, 3.88, 52.01], [3.83, 0.67, 50.36], [3.85, 3.22, 50.2], [0.05, 3.1, 49.87], [0.03, 0.85, 49.85], [5.63, 6.19, 48.94], [2.02, 6.17, 48.94], [5.86, 3.85, 48.72], [1.84, 3.83, 48.72], [5.64, 0.73, 46.64], [2.06, 0.74, 46.65], [5.82, 3.07, 46.43], [1.83, 3.08, 46.42], [3.83, 3.97, 45.5], [3.85, 0.02, 45.43], [0.06, 0.13, 45.22], [0.03, 3.81, 45.05], [3.82, 0.71, 43.25], [3.85, 3.23, 43.09], [0.05, 3.12, 42.87], [0.03, 0.86, 42.81], [5.63, 6.19, 41.88], [2.02, 6.17, 41.88], [5.86, 3.85, 41.66], [1.84, 3.83, 41.66], [5.64, 0.73, 39.58], [2.06, 0.74, 39.58], [5.82, 3.07, 39.37], [1.83, 3.08, 39.36], [3.83, 3.97, 38.44], [3.85, 0.02, 38.37], [0.06, 0.13, 38.16], [0.03, 3.81, 37.99], [3.82, 0.71, 36.19], [3.85, 3.23, 36.02], [0.05, 3.12, 35.81], [0.03, 0.86, 35.75], [5.63, 6.19, 34.81], [2.02, 6.17, 34.82], [5.86, 3.85, 34.6], [1.84, 3.83, 34.6], [5.67, 0.74, 32.54], [1.97, 0.73, 32.55], [5.87, 3.08, 32.29], [1.81, 3.07, 32.29], [3.83, 3.98, 31.47], [3.82, 0.05, 31.44], [0.03, 0.33, 30.89], [0.04, 3.76, 30.85], [3.81, 0.9, 29.32], [3.82, 3.54, 28.98], [0.03, 3.21, 28.59], [0.01, 0.92, 28.37], [5.64, 6.14, 27.64], [1.96, 6.13, 27.63], [5.78, 3.77, 27.44], [1.86, 3.76, 27.42], [5.63, 6.83, 53.83], [2.06, 6.83, 53.84], [5.84, 8.9, 52.86], [1.83, 8.9, 52.86], [3.84, 10.13, 52.67], [3.84, 6.2, 52.58], [0.05, 6.48, 52.32], [0.04, 10.09, 52.01], [3.83, 6.88, 50.36], [3.85, 9.44, 50.2], [0.05, 9.32, 49.87], [0.03, 7.06, 49.85], [5.63, 12.4, 48.94], [2.02, 12.38, 48.94], [5.86, 10.06, 48.72], [1.84, 10.05, 48.72], [5.64, 6.95, 46.64], [2.06, 6.95, 46.65], [5.82, 9.28, 46.43], [1.83, 9.29, 46.42], [3.83, 10.18, 45.5], [3.85, 6.23, 45.43], [0.06, 6.34, 45.22], [0.03, 10.03, 45.05], [3.82, 6.92, 43.25], [3.85, 9.44, 43.09], [0.05, 9.33, 42.87], [0.03, 7.07, 42.81], [5.63, 12.4, 41.88], [2.02, 12.38, 41.88], [5.86, 10.06, 41.66], [1.84, 10.05, 41.66], [5.64, 6.95, 39.58], [2.06, 6.95, 39.58], [5.82, 9.28, 39.37], [1.83, 9.29, 39.36], [3.83, 10.18, 38.44], [3.85, 6.23, 38.37], [0.06, 6.34, 38.16], [0.03, 10.03, 37.99], [3.82, 6.92, 36.19], [3.85, 9.44, 36.02], [0.05, 9.33, 35.81], [0.03, 7.07, 35.75], [5.63, 12.4, 34.81], [2.02, 12.38, 34.82], [5.86, 10.06, 34.6], [1.84, 10.05, 34.6], [5.62, 6.98, 32.52], [2.03, 6.97, 32.53], [5.9, 9.31, 32.27], [1.77, 9.3, 32.27], [3.83, 10.21, 31.48], [3.82, 6.24, 31.33], [0.03, 6.27, 31.14], [0.04, 10.16, 30.9], [3.8, 6.82, 29.11], [3.81, 9.35, 29.13], [0.02, 9.27, 28.8], [0.01, 7.03, 28.74], [5.61, 12.21, 28.45], [2.01, 12.2, 28.46], [5.78, 10.05, 27.65], [1.86, 10.05, 27.64]], "relaxed_positions_A": [[7.59, 2.66, 7.32], [7.59, 0.62, 6.64], [1.89, 12.23, 7.7], [1.89, 6.01, 8.45], [1.9, 9.95, 7.77], [1.9, 3.84, 7.87], [3.79, 9.54, 8.92], [3.79, 7.03, 9.02], [1.9, 2.98, 10.15], [1.9, 0.69, 10.02], [7.59, 12.41, 11.17], [0.0, 6.2, 11.23], [7.59, 10.08, 11.19], [7.59, 3.87, 11.16], [1.9, 9.32, 12.28], [1.9, 6.99, 12.28], [0.0, 3.11, 13.37], [0.0, 0.78, 13.37], [1.9, 12.42, 14.47], [1.9, 6.21, 14.47], [1.9, 10.1, 14.47], [1.9, 3.89, 14.47], [3.8, 9.32, 15.56], [3.8, 6.99, 15.56], [1.9, 3.11, 16.66], [1.9, 0.78, 16.66], [0.0, 12.42, 17.75], [0.0, 6.21, 17.75], [0.0, 10.1, 17.75], [0.0, 3.89, 17.75], [1.9, 9.32, 18.85], [1.9, 6.99, 18.85], [0.0, 3.11, 19.95], [0.0, 0.78, 19.95], [1.9, 12.42, 21.01], [1.89, 6.19, 21.05], [1.9, 10.09, 21.05], [1.9, 3.87, 21.01], [3.8, 9.23, 22.1], [3.8, 6.94, 22.16], [1.91, 3.31, 23.29], [1.91, 0.83, 23.23], [0.01, 12.24, 23.85], [0.0, 6.04, 24.45], [0.01, 10.04, 24.3], [0.01, 3.78, 24.39], [1.89, 9.12, 25.28], [1.93, 6.89, 25.48], [3.8, 2.66, 7.32], [3.79, 0.62, 6.64], [5.69, 12.23, 7.7], [5.69, 6.01, 8.45], [5.69, 9.95, 7.77], [5.69, 3.84, 7.87], [7.59, 9.54, 8.92], [7.59, 7.03, 9.02], [5.69, 2.98, 10.15], [5.69, 0.69, 10.02], [3.79, 12.41, 11.17], [3.8, 6.2, 11.23], [3.8, 10.08, 11.19], [3.8, 3.87, 11.16], [5.69, 9.32, 12.28], [5.69, 6.99, 12.28], [3.8, 3.11, 13.37], [3.8, 0.78, 13.37], [5.69, 12.42, 14.47], [5.69, 6.21, 14.47], [5.69, 10.1, 14.47], [5.69, 3.89, 14.47], [7.59, 9.32, 15.56], [7.59, 6.99, 15.56], [5.69, 3.11, 16.66], [5.69, 0.78, 16.66], [3.8, 12.42, 17.75], [3.8, 6.21, 17.75], [3.8, 10.1, 17.75], [3.8, 3.89, 17.75], [5.69, 9.32, 18.85], [5.69, 6.99, 18.85], [3.8, 3.11, 19.95], [3.8, 0.78, 19.95], [5.69, 12.42, 21.01], [5.7, 6.19, 21.05], [5.69, 10.09, 21.05], [5.69, 3.87, 21.01], [0.0, 9.21, 22.07], [0.0, 6.93, 22.19], [5.69, 3.31, 23.29], [5.7, 0.83, 23.23], [3.8, 12.24, 23.87], [3.8, 6.06, 24.38], [3.81, 10.05, 24.35], [3.8, 3.78, 24.43], [5.72, 9.12, 25.28], [5.67, 6.89, 25.48], [5.62, 0.63, 53.85], [2.05, 0.63, 53.85], [5.83, 2.7, 52.87], [1.82, 2.7, 52.87], [3.83, 3.92, 52.68], [3.83, 12.42, 52.6], [0.04, 0.28, 52.33], [0.03, 3.89, 52.03], [3.82, 0.68, 50.38], [3.84, 3.23, 50.21], [0.04, 3.12, 49.89], [0.02, 0.86, 49.86], [5.62, 6.2, 48.95], [2.01, 6.18, 48.95], [5.85, 3.86, 48.73], [1.83, 3.84, 48.74], [5.63, 0.74, 46.65], [2.05, 0.75, 46.66], [5.81, 3.08, 46.44], [1.82, 3.09, 46.44], [3.82, 3.98, 45.51], [3.84, 0.03, 45.45], [0.05, 0.14, 45.23], [0.02, 3.82, 45.07], [3.81, 0.72, 43.26], [3.84, 3.24, 43.1], [0.04, 3.13, 42.88], [0.02, 0.87, 42.82], [5.62, 6.2, 41.89], [2.01, 6.18, 41.89], [5.85, 3.86, 41.67], [1.83, 3.84, 41.67], [5.63, 0.74, 39.59], [2.05, 0.75, 39.6], [5.81, 3.08, 39.38], [1.82, 3.09, 39.37], [3.82, 3.98, 38.45], [3.84, 0.03, 38.38], [0.05, 0.14, 38.17], [0.02, 3.82, 38.0], [3.81, 0.72, 36.2], [3.84, 3.24, 36.04], [0.04, 3.13, 35.82], [0.02, 0.87, 35.76], [5.62, 6.2, 34.83], [2.01, 6.18, 34.83], [5.85, 3.86, 34.61], [1.83, 3.84, 34.61], [5.66, 0.73, 32.55], [1.97, 0.73, 32.55], [5.85, 3.08, 32.32], [1.82, 3.07, 32.32], [3.83, 3.98, 31.48], [3.82, 0.05, 31.43], [0.02, 0.32, 30.91], [0.04, 3.72, 30.87], [3.81, 0.91, 29.31], [3.81, 3.55, 28.99], [0.02, 3.2, 28.6], [0.02, 0.9, 28.4], [5.68, 6.13, 27.62], [1.93, 6.13, 27.61], [5.78, 3.77, 27.44], [1.85, 3.76, 27.43], [5.62, 6.84, 53.85], [2.05, 6.84, 53.85], [5.83, 8.91, 52.87], [1.82, 8.91, 52.87], [3.83, 10.14, 52.68], [3.83, 6.21, 52.6], [0.04, 6.49, 52.33], [0.03, 10.1, 52.03], [3.82, 6.89, 50.38], [3.84, 9.45, 50.21], [0.04, 9.33, 49.89], [0.02, 7.07, 49.86], [5.62, 12.41, 48.95], [2.01, 12.39, 48.95], [5.85, 10.07, 48.73], [1.83, 10.06, 48.74], [5.63, 6.96, 46.65], [2.05, 6.96, 46.66], [5.81, 9.29, 46.44], [1.82, 9.3, 46.44], [3.82, 10.19, 45.51], [3.84, 6.24, 45.45], [0.05, 6.35, 45.23], [0.02, 10.04, 45.07], [3.81, 6.93, 43.26], [3.84, 9.45, 43.1], [0.04, 9.35, 42.88], [0.02, 7.09, 42.82], [5.62, 12.41, 41.89], [2.01, 12.39, 41.89], [5.85, 10.07, 41.67], [1.83, 10.06, 41.67], [5.63, 6.96, 39.59], [2.05, 6.96, 39.6], [5.81, 9.29, 39.38], [1.82, 9.3, 39.37], [3.82, 10.19, 38.45], [3.84, 6.24, 38.38], [0.05, 6.35, 38.17], [0.02, 10.04, 38.0], [3.81, 6.93, 36.2], [3.84, 9.45, 36.04], [0.04, 9.35, 35.82], [0.02, 7.09, 35.76], [5.62, 12.41, 34.83], [2.01, 12.39, 34.83], [5.85, 10.07, 34.61], [1.83, 10.06, 34.61], [5.62, 6.98, 32.54], [2.01, 6.98, 32.54], [5.88, 9.32, 32.3], [1.78, 9.31, 32.3], [3.83, 10.2, 31.46], [3.82, 6.24, 31.35], [0.02, 6.24, 31.15], [0.03, 10.14, 30.91], [3.8, 6.78, 29.12], [3.81, 9.3, 29.11], [0.02, 9.28, 28.8], [0.01, 7.03, 28.75], [5.59, 12.23, 28.38], [2.04, 12.23, 28.38], [5.76, 10.05, 27.64], [1.86, 10.05, 27.63]], "largest_force_eV_per_A": 0.059}, "notes_on_the_results": {"warnings": ["In the slab of Cu₂MgSiSe₄, the elements' potentials have shifted from the bulk's by amounts that differ by 0.28 eV, and their mean places its edges."]}, "run_times": ["structure search with the learned potential PET-MAD and D3 (224 atoms): 380 s on 16 vCPUs (AMD EPYC).", "r²SCAN+rVV10 potentials and edges of a bulk crystal in our DFT code, 2 runs (8 to 16 atoms): 7 to 14 s each on 16 vCPUs (AMD EPYC).", "HSE06 band edges of a bulk crystal in our DFT code, 2 runs (8 to 16 atoms): 12 to 20 s each on 16 vCPUs (Intel Xeon).", "r²SCAN+rVV10 relaxation of a slab in our DFT code, 3 runs (96 to 224 atoms): 59 to 439 s each on 16 vCPUs (AMD EPYC, Intel Xeon).", "r²SCAN+rVV10 single point of a slab in our DFT code, 3 runs (96 to 224 atoms): 54 to 450 s each on 16 vCPUs (AMD EPYC, Intel Xeon)."]}